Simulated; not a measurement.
{"property": "segregation of a dopant, solute or vacancy to a planar fault", "host": "InSb", "host_structure": "zinc-blende", "fault": "intrinsic stacking fault on (1 1 1)", "guest": "Y on a site of In, neutral", "series": ["Guests on sites of In at the intrinsic stacking fault on (1 1 1) in zinc-blende InSb"], "definition": "A segregation energy is that of the cell with the guest at a site, less that with it at the reference, 8.1 Å from the fault's middle. A negative one means that the fault binds the guest. The record is for this charge alone, which needn't be the stable one.", "method": "r²SCAN in VASP 6.6.1, with plane waves and PAW, in a fixed periodic cell of 120 sites, in which the faults lie 19 Å apart and the guest 16.1 Å from its images. The learned potential PET-MAD, which knows no charge, relaxed 20 starts, with the guest or its neighbours pushed off each site. r²SCAN relaxed every atom, from each ideal site, shaken and without symmetry. It took the PAW files Sb_GW, In and Y_sv, and our own optimiser moved the atoms. Any Bader charges are critic2's, on VASP's grid, and any moments are within the PAW spheres. The plane waves had a cutoff of 350 eV, with Gaussian smearing of 0.01 eV, and energies are taken to zero width. The k-mesh was 2×2×1, shifted off Γ. Each final structure was run with and without spin, unless it had closed shells and a gap of over 0.4 eV, and the lower state kept. HSE06 and PBEsol repeated the main sites as single points on r²SCAN's structures, at 350 and 350 eV. The structures were scaled by 0.996 for PBEsol, which brings the pure host to that functional's own volume. HSE06 began from r²SCAN's spin, at the one k-point (¼, ¼, ¼) and with a coarser grid for the orbitals, and its energies add r²SCAN's change from those to its own mesh and grid. There is no spin–orbit coupling, and no vibration or temperature. Neighbours are listed out to 3.47 Å, or to 1.22 times the nearest one's distance if that is more. The clean fault's and the perfect crystal's values are from smaller cells, with their own meshes and cutoffs.", "known_errors": "No segregation energy has been checked against a measurement. Wider or longer cells moved ten guests' energies by 0.003 eV (3%) on average, and at most by 0.019. A search with about three times the starts, and harder shakes, changed one of 32 cases drawn at random by over 0.01 eV: an interstitial H, by 0.08. None of those guests had a lone pair. Any checks and tests that are quoted were made in another program, our DFT code, on like cells. On 33 cases in semiconductors, the two programs' segregation energies differed on average by 0.005 eV (2%) in r²SCAN and 0.004 (2%) in HSE06, and at most by 0.04 of 1.5 eV.", "segregation_energy_on_the_site_nearest_the_fault's_middle_eV": {"r2SCAN": -0.11, "HSE06": -0.099, "PBEsol": -0.118}, "agreement": "The methods agree on the sign. They span 0.019, or 17% of their mean size.", "sites": [{"height_ang": 0.48, "segregation_energy_eV": {"r2SCAN": -0.11, "HSE06": -0.099, "PBEsol": -0.118}, "r2SCAN": {"without_the_guest": {"stacking": "hexagonal", "neighbours_ang": "3 Sb at 2.844, 1 Sb at 2.854"}, "neighbours_ang": "3 Sb at 2.979, 1 Sb at 2.987", "move_off_the_site_ang": 0.05, "bader_charge_e": 1.7, "gap_on_a_mesh_that_misses_the_band_edges_eV": 1.29}}, {"height_ang": -3.33, "segregation_energy_eV": {"r2SCAN": -0.067, "HSE06": -0.062, "PBEsol": -0.075}, "r2SCAN": {"without_the_guest": {"stacking": "hexagonal", "neighbours_ang": "3 Sb at 2.843, 1 Sb at 2.855"}, "neighbours_ang": "1 Sb at 2.969, 3 Sb at 2.978", "move_off_the_site_ang": 0.01, "bader_charge_e": 1.7, "gap_on_a_mesh_that_misses_the_band_edges_eV": 1.27}}, {"height_ang": 4.28, "segregation_energy_eV": {"r2SCAN": -0.052}, "r2SCAN": {"without_the_guest": {"stacking": "cubic", "neighbours_ang": "4 Sb at 2.843"}, "neighbours_ang": "3 Sb at 2.976, 1 Sb at 2.994", "move_off_the_site_ang": 0.08, "bader_charge_e": 1.7, "gap_on_a_mesh_that_misses_the_band_edges_eV": 1.26}}, {"height_ang": -7.12, "segregation_energy_eV": {"r2SCAN": 0.011}, "r2SCAN": {"without_the_guest": {"stacking": "cubic", "neighbours_ang": "4 Sb at 2.842"}, "neighbours_ang": "4 Sb at 2.974", "move_off_the_site_ang": 0.0, "bader_charge_e": 1.7, "gap_on_a_mesh_that_misses_the_band_edges_eV": 1.24}}, {"height_ang": 8.07, "role": "the reference", "stands_at_eV": 0.0, "r2SCAN": {"without_the_guest": {"stacking": "cubic", "neighbours_ang": "4 Sb at 2.842"}, "neighbours_ang": "4 Sb at 2.975", "move_off_the_site_ang": 0.01, "bader_charge_e": 1.7, "gap_on_a_mesh_that_misses_the_band_edges_eV": 1.23}}], "change_in_the_fault's_energy_for_each_percent_of_those_sites_mJ_per_m2": {"about": "It's an estimate for dilute guests spread at random, with no segregation. One part sums the energies on the 3 atomic planes of In nearest the fault, and is uncertain by about 0.3, from the reference alone. The other is from the clean fault's energies in our DFT code under biaxial strains of ±2%, as each per cent changes the lattice by +0.068%, taken as alike along all axes.", "r2SCAN": -1.7, "its_parts": {"from_the_sites": -2.0, "from_the_lattice": 0.2}}, "relaxation_volume_at_the_reference_from_the_cell's_pressure_r2SCAN_ang3": 14.4, "clean_fault_r2SCAN": {"energy_mJ_per_m2": 34.8, "expansion_along_the_normal_ang": 0.02, "volume_for_each_site_ang3": 35.42}, "perfect_crystal_r2SCAN": {"space_group": "F-43m (216)", "unstrained_cell_to_which_the_indices_refer": {"a_ang": 6.566, "b_ang": 6.566, "c_ang": 6.566, "alpha": 90.0, "beta": 90.0, "gamma": 90.0}, "bulk_modulus_at_fixed_shape_and_sites_GPa": 43, "unstrained_gap_on_its_own_denser_mesh_eV": 0.0}, "structures_r2SCAN": {"about": "The atoms are those nearest the guest, in Å from it, with z along the fault's normal.", "cell_ang": [[13.928, -8.041, 0.0], [0.0, 16.083, 0.0], [0.0, 0.0, 18.974]], "at_a_height_of_0.48_ang": ["Y 0.000 0.000 0.000", "Sb 2.447 -1.411 -0.943", "Sb -2.447 -1.412 -0.943", "Sb 0.000 2.826 -0.943", "Sb 0.002 0.002 2.987", "Sb 0.001 0.001 -4.654", "In -2.360 -1.361 -3.780", "In 2.362 -1.361 -3.780", "In 0.001 2.728 -3.780", "In -2.357 -4.059 0.054", "In 4.694 -0.010 0.054", "In 2.358 -4.059 0.055", "In -4.695 -0.010 0.054", "In 2.337 4.072 0.054", "In -2.337 4.073 0.054", "In -2.327 -1.342 3.890", "In 2.332 -1.343 3.890", "In 0.001 2.692 3.890"], "at_the_reference": ["Y 0.000 0.000 0.000", "Sb 0.002 -2.807 -0.983", "Sb 2.432 1.405 -0.982", "Sb -2.431 1.406 -0.983", "Sb 0.002 0.002 2.978", "In 0.002 -2.717 -3.813", "In -2.353 1.362 -3.813", "In 2.357 1.362 -3.813", "In -2.335 -4.061 0.004", "In -4.685 0.010 0.004", "In 2.338 -4.062 0.004", "In 4.688 0.010 0.004", "In 2.352 4.056 0.004", "In -2.350 4.057 0.004", "In -2.334 -1.346 3.840", "In 2.339 -1.347 3.840", "In 0.002 2.701 3.840"]}, "run_times": ["r²SCAN relaxation of the perfect crystal, in VASP (2 atoms): 174 s on 16 vCPUs (AMD EPYC).", "r²SCAN relaxation of a fault, with single points of it and of the perfect crystal, in VASP (10 atoms): 151 s on 32 vCPUs (Intel Xeon).", "a search of a guest's sites and forms on the learned potential PET-MAD (120 atoms): 64 s on 16 vCPUs (AMD EPYC).", "r²SCAN runs of the wide cell without a guest, in VASP, 2 runs (120 atoms): 311 to 1,441 s each on 32 vCPUs (AMD EPYC, Intel Xeon).", "r²SCAN relaxation and single point of a guest at one site, in VASP, 5 runs (120 atoms): 1,085 to 1,518 s each on 32 vCPUs (AMD EPYC, Intel Xeon).", "HSE06 single points on r²SCAN's structures, in VASP, 3 runs (120 atoms): 1,264 to 1,649 s each on 32 vCPUs (AMD EPYC).", "PBEsol search for the perfect crystal's volume, in VASP (2 atoms): 21 s on 16 vCPUs (Intel Xeon).", "PBEsol single points on r²SCAN's structures, in VASP, 3 runs (120 atoms): 159 to 240 s each on 32 vCPUs (AMD EPYC, Intel Xeon)."]}